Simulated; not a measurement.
{"formula": "LaNiGaN", "space_group": "P4/nmm", "property": "Bader charges", "method": {"name": "r²SCAN, with Bader's analysis of the density", "program": "our DFT code", "known_error": "In our tests on over 100 crystals, our DFT code's and VASP's mean charges of an element differed by 0.01 e in the median, and by about 0.3 e at most, in perchlorates, where our DFT code's match a calculation with all the electrons."}, "notes": ["A Bader charge is not an oxidation state: in a salt it's usually smaller, and in an alloy it also counts how the atoms share the space.", "Our own script averages the atoms' charges, and gives any maximum of the density on a bond between two like atoms of a non-metal or metalloid to those atoms.", "Electrons between the atoms, as in an electride, count as an atom's unless the density has a maximum there."], "caution": "The crystal's structure or ground state is in some doubt; see the notes after the results.", "structure": {"origin_choice": 2, "cell": {"a": 3.787, "c": 8.998}, "sites": [["La", "2c", 0.25, 0.25, 0.3536], ["Ni", "2a", 0.75, 0.25, 0], ["Ga", "2c", 0.25, 0.25, 0.8434], ["N", "2c", 0.25, 0.25, 0.6237]], "relaxed_in": "r²SCAN", "starting_structure": "a guess, made by putting other elements into a known structure and scaling its cell"}, "values": {"mean_charges_e": {"La": 1.78, "Ni": -0.34, "Ga": 0.29, "N": -1.73}, "mean_basin_volumes_Å3": {"La": 19.8, "Ni": 15.1, "Ga": 14.6, "N": 15.0}}, "ground_state": {"method": "r²SCAN", "program": "our DFT code", "energy_above_hull_meV_per_atom": 50, "magnetic_order": "none"}, "notes_on_the_results": {"notes": ["The remaining notes are on the crystal's structure and ground state.", "The crystal's relaxation moved far from the starting structure."]}, "run_times": {"this_property": ["Our DFT code, r²SCAN single point with Bader charges (8 atoms, 648 k-points): 22 s on 4 vCPUs (AMD EPYC)."]}}